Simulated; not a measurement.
{"formula": "CoHf6Br15", "space_group": "Im-3m", "property": "Bader charges", "method": {"name": "r²SCAN+rVV10, with Bader's analysis of the density", "program": "our DFT code", "known_error": "In our tests on over 100 crystals, our DFT code's and VASP's mean charges of an element differed by 0.01 e in the median, and by about 0.3 e at most, in perchlorates, where our DFT code's match a calculation with all the electrons."}, "notes": ["Sites are numbered by element in the order of the structure's list, and are given only where an element's atoms differ by 0.05 e or more.", "A Bader charge is not an oxidation state: in a salt it's usually smaller, and in an alloy it also counts how the atoms share the space.", "Our own script averages the atoms' charges, and gives any maximum of the density on a bond between two like atoms of a non-metal or metalloid to those atoms.", "The values leave out spin–orbit coupling.", "The remaining notes are on the crystal's structure and ground state.", "The gap of a halide in r²SCAN+rVV10 is typically 25 to 35% too narrow, by our tests."], "structure": {"cell": {"a": 10.585}, "sites": [["Co", "2a", 0, 0, 0], ["Hf", "12e", 0.2301, 0, 0], ["Br", "6b", 0, 0.5, 0.5], ["Br", "24h", 0, 0.2508, 0.2508]], "relaxed_in": "r²SCAN+rVV10", "starting_structure": "a guess, made by putting other elements into another crystal's structure, and relaxing or resizing it with learned potentials"}, "values": {"mean_charges_e": {"Co": -2.48, "Hf": 1.98, "Br": -0.63}, "charges_of_unlike_sites_e": {"Br1": -0.68, "Br2": -0.61}, "mean_basin_volumes_Å3": {"Co": 21.7, "Hf": 13.5, "Br": 32.7}}, "ground_state": {"method": "r²SCAN+rVV10", "program": "our DFT code", "energy_above_hull_meV_per_atom": 0, "magnetic_order": "none"}, "run_times": {"this_property": ["Our DFT code, r²SCAN+rVV10 single point with Bader charges (22 atoms, 4×4×4 k-mesh): 84 s on 4 vCPUs (Intel Xeon)."]}}